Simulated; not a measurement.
{"material": "R-3c Al₂O₃(0001) on Fddd RuGa₂(001)", "family": "junctions of semiconductors and insulators", "design": {"substrate": "RuGa2", "film": "Al2O3", "fit": 1}, "method": "One abrupt interface between two stoichiometric slabs in vacuum, at 0 K, with the film strained to the substrate. Indices are on the axes of each space group's standard setting. Each crystal was relaxed beforehand in r²SCAN+rVV10 in VASP. The learned potential PET-MAD ranked its faces and endings, and with D3 chose the arrangement, and but for magnetic metals and some other magnets set the film's thinning and inner displacements and each slab's far face, which DFT holds as they are. r²SCAN+rVV10 in our DFT code (PAW, 480 eV, dipole correction) relaxed up to 6 Å on each side of the interface, and the same atoms of each slab alone, for up to three pairs of endings. The values are those of the pair with the highest work of separation less the cost of its two cuts, which is the potential's less what the bare slabs gain in DFT. Band edges are those of the unstrained bulk crystals in HSE06, plus any spin–orbit shift from r²SCAN in VASP, lined up by the atoms' potentials in each slab's middle, and followed to the interface along any field there.", "check_against_measurements": {"summary": "The valence offsets were compared with published measurements on 103 pairs, whatever face was measured, and the conduction offsets on 40, many of them derived from measured gaps. They were 0.91 and 0.93 eV off (root mean square). Half of the valence offsets were within 0.38 eV, but 19 missed by over 1 eV, and the worst by 3.9 eV. Sorted afterwards, those with a face that is said to be made neutral by a partly filled plane, or with a warning of a field, did no better than predicting no change, and those with a gap of over 6 eV were about 1.2 eV off. The work and the dipole are unchecked. About a fifth of the library was added after this comparison: most of its magnets, ordered alloys and semimetals, every crystal of over 24 atoms, and those with Pr, Nd or a noble gas.", "properties": {"valence offset": {"bar": "missed, with a mean error in a change of 0.92 eV, against a bar of 0.35 and 1.76 for predicting no change", "least_change_taken_as_resolved": "0.95 eV"}, "conduction offset": {"bar": "missed, with a mean error in a change of 0.70 eV, against a bar of 0.35 and 1.42 for predicting no change", "least_change_taken_as_resolved": "0.95 eV"}}}, "known_limit": "Our DFT code often warns that a k-mesh, which is shifted off Γ, lacks the crystal's symmetry. For 107 bulk crystals with that warning, the HSE06 gaps were within 0.1 eV of VASP's. Its effect on the slabs is untested.", "warnings": ["Nothing tests how far the two crystals would react in time, or whether this interface could be grown. Other faces, endings or oxygen contents can give very different values."], "caution": "Some of these results are doubtful; see the notes after them.", "substrate": {"formula": "RuGa2", "space_group": "Fddd", "lattice_lengths_A": [4.714, 8.158, 8.668], "face": "(001)", "cells_in_the_ending": 1, "outer_planes_before_relaxing": "RuGa₂, RuGa₂ at 2.2 Å", "on_the_relaxed_bare_face": "each element's outermost atom lies at a depth of 0.0 Å for Ga and 0.2 Å for Ru", "hse06_gap_eV": 0.59, "r2scan_rvv10_gap_without_spin_orbit_coupling_eV": 0.28, "spin_orbit_coupling_included": true, "bare_ionisation_energy_eV": 4.28, "bare_electron_affinity_eV": 3.69}, "film": {"formula": "Al2O3", "space_group": "R-3c", "lattice_lengths_A": [4.749, 4.749, 12.952], "face": "(0001)", "cells_in_the_ending": 1, "outer_planes_before_relaxing": "Al, O₃ at 0.8 Å, Al at 1.7 Å, Al at 2.2 Å", "on_the_relaxed_bare_face": "each element's outermost atom lies at a depth of 0.0 Å for Al and 0.2 Å for O", "note": "The lattice lengths are the unstrained crystal's, and the bare levels the strained film's.", "hse06_gap_eV": 8.2, "r2scan_rvv10_gap_without_spin_orbit_coupling_eV": 7.18, "spin_orbit_coupling_included": false, "bare_ionisation_energy_eV": 7.41, "bare_electron_affinity_eV": -0.78}, "fit": "1 cell of Al₂O₃(0001) on 1 of RuGa₂(001), with [11-20] along [110], in 19.2 Å² and 73 atoms; the film is strained by −0.7% and −0.8% in the plane and +0.5% along its normal", "values": {"valence_offset_eV": -4.01, "conduction_offset_eV": 3.6, "work_of_separation_J_per_m2": 1.47, "shortest_distance_across_A": 2.49, "interface_dipole_eV": -0.87, "alignment": "straddling (type I), with the lower conduction edge in RuGa₂ and the higher valence edge in RuGa₂"}, "standard_errors": {}, "definitions": {"valence_offset_eV": "The film's valence edge less the substrate's.", "conduction_offset_eV": "The film's conduction edge less the substrate's.", "work_of_separation_J_per_m2": "The energy to part the interface into two relaxed slabs, with the film still strained.", "shortest_distance_across_A": "The shortest distance between an atom of the substrate and one of the film.", "interface_dipole_eV": "How far joining raises the film's levels against the substrate's, from where a common vacuum level puts them."}, "search": ["the learned potential PET-MAD, with D3's dispersion, relaxed 32 placings, and has a work of separation of 1.67 J/m² for this one", "RuGa₂ ends, before relaxing and in one cell of its face, in RuGa₂, RuGa₂ at 2.2 Å", "Al₂O₃ ends, before relaxing and in one cell of its face, in Al, O₃ at 0.8 Å, Al at 1.7 Å, Al at 2.2 Å"], "other_endings": [], "bonding": "shortest distance across 2.49 Å (O–Ru, the film's atom first); contacts within 1.17 times their covalent radii and 0.7 Å of both atoms' shortest: Al–Ru 5.2 per nm² at 2.54 Å, Al–Ga 10.4 per nm² at 2.67–2.69 Å", "structure": {"cell_A": [[4.711, 0.0, 0.0], [2.352, 4.082, 0.0], [0.0, 0.0, 53.76]], "symbols": "Ru Ga Ga Ru Ga Ga Ru Ga Ga Ru Ga Ga Ru Ga Ga Ru Ga Ga Ru Ga Ga Ru Ga Ga Ru Ga Ga Ru Ga Ga Ru Ga Ga Al O O O Al Al O O O Al Al O O O Al Al O O O Al Al O O O Al Al O O O Al Al O O O Al Al O O O Al", "substrate_atoms": 33, "positions_from_the_learned_potential_A": [[5.88, 2.04, 7.24], [3.57, 0.66, 7.02], [3.49, 3.42, 7.02], [7.06, 4.08, 9.37], [2.35, 1.34, 9.29], [4.7, 2.75, 9.29], [2.35, 0.0, 11.51], [2.38, 2.72, 11.48], [4.69, 1.36, 11.48], [3.53, 2.04, 13.65], [5.87, 3.39, 13.65], [1.19, 0.69, 13.65], [5.89, 2.04, 15.81], [3.55, 0.69, 15.81], [3.51, 3.39, 15.81], [0.0, 0.0, 17.98], [2.34, 1.35, 17.98], [4.73, 2.73, 17.98], [2.36, 0.0, 20.15], [2.37, 2.73, 20.15], [4.69, 1.35, 20.15], [3.53, 2.04, 22.31], [5.87, 3.39, 22.31], [1.19, 0.69, 22.31], [5.88, 2.04, 24.46], [3.56, 0.69, 24.47], [3.52, 3.39, 24.48], [4.71, 0.0, 26.62], [2.34, 1.35, 26.62], [4.74, 2.72, 26.66], [4.71, 4.08, 28.76], [2.44, 2.71, 28.83], [4.68, 1.27, 28.89], [5.42, 2.87, 46.74], [3.75, 2.83, 46.54], [3.86, 0.25, 46.54], [1.58, 1.44, 46.54], [0.71, 0.15, 45.64], [3.06, 1.51, 45.38], [2.33, 2.96, 44.38], [4.68, 1.42, 44.38], [2.18, 0.15, 44.38], [5.42, 2.87, 43.5], [0.71, 0.15, 43.05], [3.79, 0.04, 42.19], [1.43, 1.62, 42.2], [3.97, 2.87, 42.2], [3.06, 1.51, 41.35], [5.42, 2.87, 40.87], [2.34, 0.25, 40.03], [2.34, 2.76, 40.02], [4.51, 1.51, 40.03], [0.71, 0.15, 39.18], [3.06, 1.51, 38.7], [1.43, 1.4, 37.86], [3.78, 2.98, 37.86], [3.97, 0.15, 37.86], [5.42, 2.87, 37.01], [0.71, 0.15, 36.54], [4.69, 1.62, 35.69], [2.34, 0.04, 35.69], [2.15, 2.87, 35.69], [3.06, 1.51, 34.84], [5.42, 2.87, 34.36], [3.79, 2.79, 33.51], [3.8, 0.25, 33.51], [1.6, 1.5, 33.51], [0.7, 0.15, 32.52], [3.06, 1.51, 32.26], [2.36, 2.91, 31.38], [4.63, 1.42, 31.37], [2.19, 0.23, 31.32], [5.42, 2.89, 30.89]], "relaxed_positions_A": [[5.88, 2.04, 7.24], [3.57, 0.66, 7.02], [3.49, 3.42, 7.02], [7.06, 4.08, 9.37], [2.35, 1.34, 9.29], [4.7, 2.75, 9.29], [2.35, 0.0, 11.51], [2.38, 2.72, 11.48], [4.69, 1.36, 11.48], [3.53, 2.04, 13.65], [5.87, 3.39, 13.65], [1.19, 0.69, 13.65], [5.89, 2.04, 15.81], [3.55, 0.69, 15.81], [3.51, 3.39, 15.81], [0.0, 0.0, 17.98], [2.34, 1.35, 17.98], [4.73, 2.73, 17.98], [2.36, 0.0, 20.15], [2.37, 2.73, 20.15], [4.69, 1.35, 20.15], [3.53, 2.04, 22.31], [5.87, 3.39, 22.31], [1.19, 0.69, 22.31], [5.88, 2.05, 24.48], [3.55, 0.69, 24.48], [3.51, 3.39, 24.48], [4.7, 0.02, 26.64], [2.33, 1.36, 26.64], [4.72, 2.73, 26.66], [4.72, 4.09, 28.8], [2.47, 2.72, 28.84], [4.66, 1.28, 28.88], [5.44, 2.82, 46.73], [3.77, 2.78, 46.53], [3.88, 0.21, 46.52], [1.6, 1.39, 46.52], [0.73, 0.1, 45.63], [3.08, 1.46, 45.37], [2.35, 2.91, 44.37], [4.7, 1.37, 44.37], [2.2, 0.1, 44.37], [5.44, 2.82, 43.49], [0.73, 0.1, 43.04], [3.81, -0.01, 42.18], [1.45, 1.57, 42.18], [3.99, 2.82, 42.18], [3.08, 1.46, 41.33], [5.44, 2.82, 40.86], [2.36, 0.21, 40.01], [2.36, 2.71, 40.01], [4.53, 1.46, 40.01], [0.73, 0.1, 39.17], [3.08, 1.46, 38.69], [1.45, 1.35, 37.85], [3.81, 2.93, 37.85], [3.99, 0.1, 37.85], [5.44, 2.82, 37.0], [0.73, 0.1, 36.53], [4.72, 1.57, 35.68], [2.36, -0.01, 35.68], [2.17, 2.82, 35.68], [3.08, 1.46, 34.84], [5.44, 2.82, 34.36], [3.81, 2.74, 33.5], [3.81, 0.2, 33.49], [1.63, 1.45, 33.5], [0.73, 0.11, 32.51], [3.09, 1.47, 32.25], [2.39, 2.87, 31.37], [4.66, 1.38, 31.37], [2.22, 0.19, 31.28], [5.44, 2.84, 30.89]], "largest_force_eV_per_A": 0.06}, "notes_on_the_results": {"warnings": ["The slab of RuGa₂ carries a field, by which its levels are put 0.21 eV lower at the interface than in its middle. The values are less sure for that.", "Alone, the slab of RuGa₂ has states deep in its gap, as a face that isn't fully reconstructed does. Its bare levels, the dipole and the work may therefore be far from a real surface's, and so may the line-up where the crystals hardly bond.", "The joined cell has next to no gap in r²SCAN, so the offsets depend on how the states there are filled."]}, "run_times": ["structure search with the learned potential PET-MAD and D3 (73 atoms): 162 s on 16 vCPUs (Intel Xeon).", "r²SCAN+rVV10 potentials and edges of a bulk crystal in our DFT code, 2 runs (6 to 10 atoms): 5 to 8 s each on 16 vCPUs (AMD EPYC).", "HSE06 band edges of a bulk crystal in our DFT code, 2 runs (6 to 10 atoms): 20 to 21 s each on 16 vCPUs (AMD EPYC, Intel Xeon).", "r²SCAN+rVV10 relaxation of a slab in our DFT code, 3 runs (33 to 73 atoms): 39 to 187 s each on 16 vCPUs (AMD EPYC, Intel Xeon).", "r²SCAN+rVV10 single point of a slab in our DFT code, 3 runs (33 to 73 atoms): 19 to 107 s each on 16 vCPUs (AMD EPYC)."]}